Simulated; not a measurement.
{"material": "Pnma Sb₂S₃(100) on Pna2₁ CdP₂(100)", "family": "junctions of semiconductors and insulators", "design": {"substrate": "CdP2", "film": "Sb2S3", "fit": 1}, "method": "One abrupt interface between two stoichiometric slabs in vacuum, at 0 K, with the film strained to the substrate. Indices are on the axes of each space group's standard setting. Each crystal was relaxed beforehand in r²SCAN+rVV10 in VASP. The learned potential PET-MAD ranked its faces and endings, and with D3 chose the arrangement, and but for magnetic metals and some other magnets set the film's thinning and inner displacements and each slab's far face, which DFT holds as they are. r²SCAN+rVV10 in our DFT code (PAW, 480 eV, dipole correction) relaxed up to 6 Å on each side of the interface, and the same atoms of each slab alone, for up to three pairs of endings. The values are those of the pair with the highest work of separation less the cost of its two cuts, which is the potential's less what the bare slabs gain in DFT. Band edges are those of the unstrained bulk crystals in HSE06, plus any spin–orbit shift from r²SCAN in VASP, lined up by the atoms' potentials in each slab's middle, and followed to the interface along any field there.", "check_against_measurements": {"summary": "The valence offsets were compared with published measurements on 103 pairs, whatever face was measured, and the conduction offsets on 40, many of them derived from measured gaps. They were 0.91 and 0.93 eV off (root mean square). Half of the valence offsets were within 0.38 eV, but 19 missed by over 1 eV, and the worst by 3.9 eV. Sorted afterwards, those with a face that is said to be made neutral by a partly filled plane, or with a warning of a field, did no better than predicting no change, and those with a gap of over 6 eV were about 1.2 eV off. The work and the dipole are unchecked. About a fifth of the library was added after this comparison: most of its magnets, ordered alloys and semimetals, every crystal of over 24 atoms, and those with Pr, Nd or a noble gas.", "properties": {"valence offset": {"bar": "missed, with a mean error in a change of 0.92 eV, against a bar of 0.35 and 1.76 for predicting no change", "least_change_taken_as_resolved": "0.95 eV"}, "conduction offset": {"bar": "missed, with a mean error in a change of 0.70 eV, against a bar of 0.35 and 1.42 for predicting no change", "least_change_taken_as_resolved": "0.95 eV"}}}, "warnings": ["Nothing tests how far the two crystals would react in time, or whether this interface could be grown. Other faces, endings or oxygen contents can give very different values."], "substrate": {"formula": "CdP2", "space_group": "Pna2_1", "lattice_lengths_A": [9.919, 5.402, 5.17], "face": "(100)", "cells_in_the_ending": 1, "outer_planes_before_relaxing": "Cd, P at 0.3 Å, P₂ at 1.5 Å, P at 2.7 Å", "on_the_relaxed_bare_face": "each element's outermost atom lies at a depth of 0.0 Å for P and 0.3 Å for Cd", "hse06_gap_eV": 2.12, "r2scan_rvv10_gap_without_spin_orbit_coupling_eV": 1.6, "spin_orbit_coupling_included": true, "bare_ionisation_energy_eV": 5.07, "bare_electron_affinity_eV": 2.95}, "film": {"formula": "Sb2S3", "space_group": "Pnma", "lattice_lengths_A": [11.443, 3.839, 11.22], "face": "(100)", "cells_in_the_ending": 1, "outer_planes_before_relaxing": "S, SbS at 0.8 Å, SbS at 1.9 Å, SbS at 2.8 Å", "on_the_relaxed_bare_face": "each element's outermost atom lies at a depth of 0.0 Å for S and 0.7 Å for Sb", "note": "The lattice lengths are the unstrained crystal's, and the bare levels the strained film's.", "hse06_gap_eV": 1.78, "r2scan_rvv10_gap_without_spin_orbit_coupling_eV": 1.47, "spin_orbit_coupling_included": true, "bare_ionisation_energy_eV": 5.76, "bare_electron_affinity_eV": 3.97}, "fit": "2 cells of Sb₂S₃(100) on 3 of CdP₂(100), with [010] along [01-1], in 83.8 Å² and 152 atoms; the film is strained by +1.2% and −3.9% in the plane and +1.3% along its normal", "values": {"valence_offset_eV": -0.73, "conduction_offset_eV": -1.06, "work_of_separation_J_per_m2": 0.35, "shortest_distance_across_A": 2.82, "interface_dipole_eV": -0.03, "alignment": "staggered (type II), with the lower conduction edge in Sb₂S₃ and the higher valence edge in CdP₂"}, "standard_errors": {}, "definitions": {"valence_offset_eV": "The film's valence edge less the substrate's.", "conduction_offset_eV": "The film's conduction edge less the substrate's.", "work_of_separation_J_per_m2": "The energy to part the interface into two relaxed slabs, with the film still strained.", "shortest_distance_across_A": "The shortest distance between an atom of the substrate and one of the film.", "interface_dipole_eV": "How far joining raises the film's levels against the substrate's, from where a common vacuum level puts them."}, "search": ["the learned potential PET-MAD, with D3's dispersion, relaxed 32 placings, and has a work of separation of 0.41 J/m² for this one", "CdP₂ ends, before relaxing and in one cell of its face, in Cd, P at 0.3 Å, P₂ at 1.5 Å, P at 2.7 Å", "Sb₂S₃ ends, before relaxing and in one cell of its face, in S, SbS at 0.8 Å, SbS at 1.9 Å, SbS at 2.8 Å"], "other_endings": [], "bonding": "shortest distance across 2.82 Å (S–Cd, the film's atom first); contacts within 1.17 times their covalent radii and 0.7 Å of both atoms' shortest: S–Cd 1.2 per nm² at 2.82 Å, Sb–Cd 1.2 per nm² at 3.19 Å", "structure": {"cell_A": [[5.17, 5.402, 0.0], [-10.34, 5.402, 0.0], [0.0, 0.0, 56.0]], "symbols": "Cd P P P P Cd Cd P P P P Cd Cd P P P P Cd Cd P P P P Cd Cd P P P P Cd Cd P P P P Cd Cd P P P P Cd Cd P P P P Cd Cd P P P P Cd Cd P P P P Cd Cd P P P P Cd Cd P P P P Cd S Sb S S Sb Sb S S Sb S S Sb S S Sb Sb S S Sb S S Sb S S Sb Sb S S Sb S S Sb S S Sb Sb S S Sb S S Sb S S Sb Sb S S Sb S S Sb S S Sb Sb S S Sb S S Sb S S Sb Sb S S Sb S S Sb S S Sb Sb S S Sb S", "substrate_atoms": 72, "positions_from_the_learned_potential_A": [[-2.38, 6.05, 7.36], [-0.65, 7.9, 7.07], [-6.93, 3.84, 8.36], [-4.46, 6.9, 8.52], [-3.38, 8.42, 9.62], [-5.16, 10.25, 9.96], [-2.58, 7.56, 11.86], [-0.79, 5.72, 12.19], [-6.98, 4.18, 13.31], [-4.4, 6.63, 13.44], [-8.55, 5.08, 14.56], [-5.17, 8.64, 14.9], [-2.58, 5.94, 16.81], [-0.79, 7.79, 17.15], [-6.98, 3.93, 18.27], [-4.4, 6.88, 18.4], [-3.38, 8.42, 19.52], [-5.17, 10.26, 19.86], [-2.61, 7.56, 21.78], [-0.85, 5.71, 22.08], [-7.02, 4.22, 23.13], [-4.36, 6.61, 23.41], [-8.4, 5.17, 24.52], [-5.02, 8.7, 24.84], [-7.55, 6.05, 7.36], [-5.82, 7.9, 7.07], [3.41, 3.84, 8.36], [0.71, 1.5, 8.52], [1.79, 3.02, 9.62], [0.01, 4.85, 9.96], [-7.75, 7.56, 11.86], [-5.96, 5.72, 12.19], [3.36, 4.18, 13.31], [0.77, 1.23, 13.44], [1.79, 5.08, 14.56], [0.0, 3.24, 14.9], [-7.75, 5.94, 16.81], [-5.96, 7.79, 17.15], [3.36, 3.93, 18.27], [0.77, 1.48, 18.4], [1.79, 3.02, 19.52], [0.0, 4.86, 19.86], [-7.71, 7.58, 21.76], [-5.91, 5.77, 22.08], [3.4, 4.16, 23.26], [0.83, 1.14, 23.28], [1.84, 5.13, 24.49], [0.1, 3.24, 24.45], [2.79, 6.05, 7.36], [-0.65, 2.5, 7.07], [-1.76, 3.84, 8.36], [0.71, 6.9, 8.52], [-3.38, 3.02, 9.62], [-5.16, 4.85, 9.96], [-2.58, 2.16, 11.86], [4.38, 5.72, 12.19], [-1.81, 4.18, 13.31], [0.77, 6.63, 13.44], [-3.38, 5.08, 14.56], [-5.17, 3.24, 14.9], [2.59, 5.94, 16.81], [-0.79, 2.38, 17.15], [-1.81, 3.93, 18.27], [0.77, 6.88, 18.4], [-3.38, 3.02, 19.52], [-5.17, 4.86, 19.86], [-2.57, 2.13, 21.75], [4.36, 5.69, 22.08], [-1.9, 4.19, 23.21], [0.78, 6.57, 23.31], [-3.26, 5.2, 24.64], [-5.01, 3.36, 24.43], [-2.7, 5.68, 48.93], [-5.2, 5.5, 48.2], [-1.95, 2.25, 48.21], [-7.81, 5.45, 47.02], [-1.5, 4.41, 47.02], [-0.27, 0.26, 46.13], [-4.52, 4.86, 45.95], [0.02, 2.58, 45.1], [-7.05, 4.7, 44.79], [-4.46, 10.02, 44.09], [-1.84, 4.61, 43.1], [-1.88, 2.02, 42.42], [-5.09, 5.25, 42.18], [0.67, 2.11, 41.27], [-2.86, 5.71, 41.06], [-4.23, 9.93, 40.36], [-2.59, 2.72, 40.16], [-7.17, 4.98, 39.25], [-0.05, 2.8, 39.01], [-0.08, 0.23, 38.32], [-2.66, 5.63, 37.3], [-5.22, 5.5, 36.62], [-2.0, 2.29, 36.39], [-7.77, 5.43, 35.47], [-1.64, 4.53, 35.26], [-0.28, 0.31, 34.57], [-4.5, 4.82, 34.36], [0.07, 2.56, 33.46], [-7.04, 4.73, 33.21], [-4.42, 10.01, 32.54], [-1.82, 4.58, 31.53], [-1.83, 1.93, 30.86], [-5.08, 5.23, 30.55], [0.77, 2.08, 29.64], [-2.78, 5.58, 29.49], [-4.08, 9.84, 28.66], [-2.51, 2.71, 28.56], [-7.05, 4.92, 27.55], [-0.1, 2.87, 27.5], [-0.13, 0.28, 26.78], [-5.29, 2.97, 48.93], [-2.62, 8.2, 48.2], [0.63, 4.95, 48.21], [-5.22, 8.15, 47.02], [1.09, 7.11, 47.02], [2.32, 2.96, 46.13], [-1.94, 7.56, 45.95], [2.6, 5.28, 45.1], [-4.47, 7.4, 44.79], [-7.04, 7.31, 44.09], [0.74, 7.31, 43.1], [0.7, 4.72, 42.42], [-2.5, 7.95, 42.18], [3.26, 4.81, 41.27], [-5.45, 3.01, 41.06], [-6.82, 7.23, 40.36], [-0.01, 5.42, 40.16], [-4.59, 7.68, 39.25], [2.54, 5.5, 39.01], [2.51, 2.93, 38.32], [-5.25, 2.93, 37.3], [-2.63, 8.21, 36.62], [0.59, 5.0, 36.39], [-5.18, 8.13, 35.47], [0.95, 7.23, 35.26], [2.3, 3.01, 34.57], [-1.91, 7.52, 34.36], [2.66, 5.26, 33.46], [-4.46, 7.43, 33.21], [-7.01, 7.31, 32.54], [0.78, 7.25, 31.44], [0.8, 4.64, 30.86], [-2.52, 7.95, 30.49], [3.29, 4.8, 29.77], [-5.48, 3.04, 29.45], [-6.64, 7.17, 28.63], [-0.01, 5.32, 28.58], [-4.46, 7.71, 27.33], [2.58, 5.44, 27.43], [2.55, 2.92, 26.73]], "relaxed_positions_A": [[-2.38, 6.05, 7.36], [-0.65, 7.9, 7.07], [-6.93, 3.84, 8.36], [-4.46, 6.9, 8.52], [-3.38, 8.42, 9.62], [-5.16, 10.25, 9.96], [-2.58, 7.56, 11.86], [-0.79, 5.72, 12.19], [-6.98, 4.18, 13.31], [-4.4, 6.63, 13.44], [-8.55, 5.08, 14.56], [-5.17, 8.64, 14.9], [-2.58, 5.94, 16.81], [-0.79, 7.79, 17.15], [-6.98, 3.93, 18.27], [-4.4, 6.88, 18.4], [-3.38, 8.42, 19.52], [-5.17, 10.26, 19.86], [-2.6, 7.55, 21.78], [-0.83, 5.69, 22.11], [-7.01, 4.21, 23.15], [-4.35, 6.63, 23.44], [-8.38, 5.2, 24.55], [-5.0, 8.73, 24.79], [-7.55, 6.05, 7.36], [-5.82, 7.9, 7.07], [3.41, 3.84, 8.36], [0.71, 1.5, 8.52], [1.79, 3.02, 9.62], [0.01, 4.85, 9.96], [-7.75, 7.56, 11.86], [-5.96, 5.72, 12.19], [3.36, 4.18, 13.31], [0.77, 1.23, 13.44], [1.79, 5.08, 14.56], [0.0, 3.24, 14.9], [-7.75, 5.94, 16.81], [-5.96, 7.79, 17.15], [3.36, 3.93, 18.27], [0.77, 1.48, 18.4], [1.79, 3.02, 19.52], [0.0, 4.86, 19.86], [-7.69, 7.56, 21.75], [-5.89, 5.75, 22.1], [3.38, 4.15, 23.27], [0.83, 1.13, 23.27], [1.85, 5.15, 24.53], [0.13, 3.25, 24.39], [2.79, 6.05, 7.36], [-0.65, 2.5, 7.07], [-1.76, 3.84, 8.36], [0.71, 6.9, 8.52], [-3.38, 3.02, 9.62], [-5.16, 4.85, 9.96], [-2.58, 2.16, 11.86], [4.38, 5.72, 12.19], [-1.81, 4.18, 13.31], [0.77, 6.63, 13.44], [-3.38, 5.08, 14.56], [-5.17, 3.24, 14.9], [2.59, 5.94, 16.81], [-0.79, 2.38, 17.15], [-1.81, 3.93, 18.27], [0.77, 6.88, 18.4], [-3.38, 3.02, 19.52], [-5.17, 4.86, 19.86], [-2.59, 2.14, 21.76], [4.35, 5.68, 22.09], [-1.92, 4.2, 23.25], [0.77, 6.6, 23.35], [-3.24, 5.24, 24.71], [-4.99, 3.4, 24.47], [-2.73, 5.69, 49.0], [-5.23, 5.51, 48.27], [-1.98, 2.27, 48.27], [-7.84, 5.46, 47.09], [-1.53, 4.42, 47.08], [-0.3, 0.28, 46.2], [-4.55, 4.88, 46.01], [-0.01, 2.6, 45.17], [-7.09, 4.72, 44.86], [-4.49, 10.03, 44.16], [-1.87, 4.62, 43.17], [-1.91, 2.04, 42.49], [-5.12, 5.27, 42.24], [0.64, 2.13, 41.34], [-2.89, 5.73, 41.13], [-4.26, 9.95, 40.43], [-2.63, 2.73, 40.23], [-7.21, 5.0, 39.32], [-0.08, 2.82, 39.08], [-0.11, 0.25, 38.39], [-2.7, 5.65, 37.37], [-5.25, 5.52, 36.69], [-2.03, 2.31, 36.46], [-7.8, 5.45, 35.53], [-1.67, 4.54, 35.33], [-0.31, 0.33, 34.64], [-4.53, 4.83, 34.43], [0.04, 2.57, 33.53], [-7.07, 4.74, 33.28], [-4.46, 10.02, 32.6], [-1.86, 4.6, 31.6], [-1.86, 1.94, 30.88], [-5.14, 5.26, 30.66], [0.72, 2.12, 29.69], [-2.83, 5.62, 29.58], [-4.11, 9.88, 28.66], [-2.57, 2.74, 28.62], [-7.05, 4.95, 27.61], [-0.16, 2.9, 27.55], [-0.15, 0.31, 26.77], [-5.32, 2.99, 49.0], [-2.65, 8.21, 48.27], [0.6, 4.97, 48.27], [-5.25, 8.16, 47.09], [1.06, 7.12, 47.08], [2.28, 2.98, 46.2], [-1.97, 7.58, 46.01], [2.57, 5.3, 45.17], [-4.5, 7.42, 44.86], [-7.08, 7.33, 44.16], [0.71, 7.33, 43.17], [0.67, 4.74, 42.49], [-2.53, 7.97, 42.24], [3.23, 4.83, 41.34], [-5.48, 3.03, 41.13], [-6.85, 7.24, 40.43], [-0.04, 5.44, 40.23], [-4.62, 7.7, 39.32], [2.51, 5.52, 39.08], [2.48, 2.95, 38.39], [-5.28, 2.95, 37.37], [-2.66, 8.22, 36.69], [0.55, 5.01, 36.46], [-5.21, 8.15, 35.53], [0.92, 7.24, 35.33], [2.27, 3.03, 34.64], [-1.94, 7.53, 34.43], [2.63, 5.28, 33.53], [-4.49, 7.44, 33.28], [-7.04, 7.32, 32.6], [0.74, 7.29, 31.53], [0.77, 4.69, 30.9], [-2.58, 7.97, 30.59], [3.26, 4.83, 29.81], [-5.53, 3.06, 29.56], [-6.65, 7.21, 28.66], [-0.06, 5.39, 28.66], [-4.48, 7.74, 27.38], [2.55, 5.43, 27.41], [2.53, 2.93, 26.74]], "largest_force_eV_per_A": 0.038}, "run_times": ["structure search with the learned potential PET-MAD and D3 (152 atoms): 378 s on 16 vCPUs (AMD EPYC).", "r²SCAN+rVV10 potentials and edges of a bulk crystal in our DFT code, 2 runs (12 to 20 atoms): 6 to 7 s each on 16 vCPUs (AMD EPYC).", "HSE06 band edges of a bulk crystal in our DFT code, 2 runs (12 to 20 atoms): 13 to 18 s each on 16 vCPUs (AMD EPYC).", "r²SCAN+rVV10 relaxation of a slab in our DFT code, 3 runs (72 to 152 atoms): 48 to 332 s each on 16 vCPUs (AMD EPYC, Intel Xeon).", "r²SCAN+rVV10 single point of a slab in our DFT code, 3 runs (72 to 152 atoms): 45 to 206 s each on 16 vCPUs (AMD EPYC, Intel Xeon)."]}